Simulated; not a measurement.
{"property": "ideal shear strength", "host": "GaSb", "host_structure": "zinc-blende", "load": "shear on (1 1 0) along [1 -1 0]", "series": ["Ideal strengths of zinc-blende GaSb", "The ideal strength of zinc-blende crystals in shear on (1 1 0) along [1 -1 0]"], "definition": "The crystal's (1 1 0) planes, whose normal is z, are sheared evenly towards [1 -1 0], which is x, with its atoms and the other five stresses relaxed. The ideal strength is the first peak of the true stress against the engineering strain, along a path that keeps the cell's periodicity and the symmetry that the load leaves. It is an upper bound for a crystal with no defects, and real ones usually fail far below it.", "method": "r²SCAN, PBEsol and RPBE each relaxed the crystal and followed its own path, in VASP 6.6.1 (a patched build), in a cell of 2 atoms with 4,096 k-points and Gaussian smearing of 0.1 eV. All values are from plane waves to 600 eV and the PAW datasets Ga_h and Sb_d_GW. Stresses were corrected for the basis's Pulay stress. An optimiser of ours relaxed whatever the load's symmetry leaves free, until what was left should change the stress by about 1% or 0.02 GPa, though a point, even the peak, can be some 6% high where the crystal is about to give way. The highest point was then nudged, within that symmetry, and relaxed again more tightly. A fall of under 2% or 0.03 GPa isn't counted as a peak. The peak is the highest calculated point, so its strain can be off by half a step, and its stress can be about 2% low. HSE06 is a single point at r²SCAN's peak, on 125 k-points. Its stress is the slope of its energy along that path, with r²SCAN's change to the finer mesh added, so it only estimates its own peak. The runs had no spin, and at the highest stress a start from parallel moments found no lower state. r²SCAN's path was tested near its highest stress, and further back if it was unstable there. The test took the phonons by finite displacements (Phonopy), at the 4 wavevectors of a supercell of 8 atoms with 160 k-points, and long waves in every direction from the elastic constants under that stress. It misses instabilities at other wavevectors, and any that has healed by that strain. Wavevectors are in the conventional cell's reciprocal vectors. Gaps are those on the k-mesh. There is no spin–orbit coupling, zero-point motion or temperature.", "known_errors": "On the cases calculated so far, the main method missed its check against published measurements, most of them taken from abstracts or at second hand: a crystal's lowest limit in shear differed from the stress at an indenter's first pop-in by 38% (1.9 GPa) at the median of 22 crystals, and was the higher in 12, and the order was right in 83% of the pairs whose measurements differ by over 30%. In a sample of cases, a finer k-mesh with less smearing moved most peaks by under 1%, but several metals' by up to 7%. Where a curve pauses, the mesh can also decide whether that pause counts as the first peak, and so change the value severalfold. Single points in a second code, our DFT code, on the same structures gave most peak stresses within 2%, and all over 1 GPa within 6%. Where PBEsol's peak was estimated in the same way as HSE06's, as a test, it missed that functional's own by 1% at the median, but by over 10% in a few cases.", "doubts": ["Some of these results are doubtful; see the notes after them."], "peak_stress_GPa": {"r2SCAN": 4.56, "PBEsol": 3.53, "RPBE": 3.79, "HSE06": 4.99}, "agreement": "The methods span 1.46 GPa, or 35% of their mean size.", "strain_at_the_peak_percent": {"r2SCAN": 28.0, "PBEsol": 24.5, "RPBE": 28.0}, "how_the_path_ends": {"r2SCAN, PBEsol and RPBE": "The stress passes through a smooth peak."}, "earlier_instability": "In r²SCAN no tested phonon or long wave is clearly unstable at a strain of 24.5%, where the stress is 97% of its highest.", "peak_stress_over_modulus_under_this_load_r2SCAN": 0.186, "unstrained_crystal": {"space_group": "F-43m (216)", "conventional_cell_to_which_the_indices_refer": {"r2SCAN": {"a_ang": 6.135}, "PBEsol": {"a_ang": 6.113}, "RPBE": {"a_ang": 6.283}}, "modulus_under_this_load_from_the_elastic_constants_r2SCAN_GPa": 24.4, "the_same_from_a_parabola_through_the_path's_first_three_points_r2SCAN_GPa": 24.5, "structure_r2SCAN": {"cell_ang": [[-2.169, -3.068, 2.169], [2.169, -3.068, 2.169], [0.0, 0.0, 4.338]], "atoms_ang": ["Ga 0.000 0.000 0.000", "Sb 0.000 -1.534 2.169"]}}, "path_r2SCAN": {"columns": ["strain_percent", "stress_GPa", "energy_meV_per_atom", "volume_change_percent", "strain_along_z_percent", "the_Ga–Sb_bond_that_stretches_most_ang", "gap_eV"], "rows": ["0.0 | 0.0 | 0.0 | 0.0 | 0.0 | 2.657 | 0.38", "1.4 | 0.34 | 0.4 | 0.0 | 0.0 | 2.657 | 0.34", "3.5 | 0.86 | 2.7 | 0.0 | -0.1 | 2.658 | 0.27", "7.0 | 1.69 | 10.8 | -0.1 | -0.2 | 2.659 | 0.15", "10.5 | 2.46 | 24.1 | -0.2 | -0.5 | 2.662 | 0.02", "14.0 | 3.16 | 42.2 | -0.3 | -0.9 | 2.667 | 0.12", "17.5 | 3.74 | 64.8 | -0.5 | -1.5 | 2.673 | 0.0", "21.0 | 4.17 | 90.8 | -0.8 | -2.2 | 2.68 | 0.0", "24.5 | 4.4 | 119.5 | -1.3 | -3.1 | 2.684 | 0.0", "28.0 | 4.56 | 149.8 | -1.9 | -4.1 | 2.69 | 0.0", "31.5 | 4.55 | 181.0 | -2.6 | -5.4 | 2.696 | 0.0", "35.0 | 4.52 | 212.1 | -3.5 | -6.8 | 2.702 | 0.0", "38.5 | 4.45 | 243.6 | -4.5 | -8.2 | 2.709 | 0.0"]}, "tests_of_stability_r2SCAN": {"columns": ["strain_percent", "lowest_phonon", "stiffness_of_the_softest_long_wave_GPa"], "rows": ["24.5 | 1.44 THz at q = (0, 0, 1) | 6.1"]}, "path_PBEsol_strain_percent_and_stress_GPa": "0.0 0.0; 1.4 0.31; 3.5 0.77; 7.0 1.5; 10.5 2.18; 14.0 2.75; 17.5 3.19; 21.0 3.41; 24.5 3.53; 28.0 3.49; 31.5 3.34", "path_RPBE_strain_percent_and_stress_GPa": "0.0 0.0; 1.4 0.28; 3.5 0.71; 7.0 1.4; 10.5 2.03; 14.0 2.61; 17.5 3.09; 21.0 3.48; 24.5 3.69; 28.0 3.79; 31.5 3.75; 35.0 3.65", "at_the_highest_stress_r2SCAN": {"space_group": "C2 (5)", "stresses_xx_yy_zz_yz_xz_xy_GPa_tension_positive": [0.0, 0.0, 0.0, 0.0, 4.56, 0.0], "bonds_in_the_cell_with_their_lengths_unstrained_and_here_ang": ["2 Ga–Sb: 2.66 to 2.69", "2 Ga–Sb: 2.66 to 2.67"], "structure": {"cell_ang": [[-1.491, -3.245, 2.08], [2.706, -3.245, 2.08], [1.215, 0.0, 4.159]], "atoms_ang": ["Ga 0.000 -0.014 0.000", "Sb 0.607 -1.608 2.080"]}}, "gaps_there_on_HSE06's_mesh_eV": {"HSE06": 0.0, "r2SCAN": 0.0}, "notes_on_the_results": {"doubts": ["HSE06's estimate is rough, since on its coarser k-mesh the same estimate of r²SCAN's own stress is 7% off."]}, "run_times": ["r²SCAN relaxation of the crystal, in VASP (2 atoms): 235 s on 16 vCPUs (AMD EPYC).", "r²SCAN relaxations along the path, in VASP, 4 runs (2 atoms): 1,203 to 1,597 s each on 16 vCPUs (AMD EPYC).", "r²SCAN single point at the peak, and a trial of moments, in VASP (2 atoms): 930 s on 16 vCPUs (Intel Xeon).", "HSE06 single point at the peak, in VASP (2 atoms): 1,670 s on 32 vCPUs (Intel Xeon).", "r²SCAN single point at the peak, in VASP (2 atoms): 37 s on 16 vCPUs (Intel Xeon).", "r²SCAN phonons and stiffness of the unstrained crystal, in VASP (32 atoms): 6,868 s on 32 vCPUs (Intel Xeon).", "r²SCAN phonons and stiffness of the strained crystal, in VASP (8 atoms): 4,336 s on 32 vCPUs (AMD EPYC).", "PBEsol relaxation of the crystal, in VASP (2 atoms): 38 s on 16 vCPUs (AMD EPYC).", "PBEsol relaxations along the path, in VASP, 2 runs (2 atoms): 167 to 1,267 s each on 16 vCPUs (Intel Xeon).", "RPBE relaxation of the crystal, in VASP (2 atoms): 53 s on 16 vCPUs (AMD EPYC).", "RPBE relaxations along the path, in VASP, 2 runs (2 atoms): 489 to 1,298 s each on 16 vCPUs (AMD EPYC)."]}